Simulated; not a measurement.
{"film": "amorphous In–Ga–Zn oxide (In:Ga:Zn = 2:1:1)", "defect": "one Cl in place of an O", "series": "Cl atoms in place of O in amorphous In–Ga–Zn oxide (In:Ga:Zn = 2:1:1), from site to site", "method": "Plane-wave PAW DFT in our DFT code, at the one k-point (¼, ¼, ¼) and at the film's own fixed lattice. r²SCAN found the structures, with the middle of a smooth cutoff at 330 eV in the searches and then at 540 eV. HSE06, DD-PBE0 and HISS are single points at those structures, at 510 eV. DD-PBE0 has 1/ε∞ = 0.267 of exact exchange, by the film's calculated ε∞, and HISS is a double range-separated hybrid. An even number of electrons was relaxed without spin, and then tested for a lower magnetic state in r²SCAN, but not in the hybrids. \"HSE06, relaxed\" is no single point, but has each structure converged again in HSE06. At each charge DFT relaxed starting structures about the site. Where a first round of those gave a form of the wanted sort, with an even number of electrons, a learned potential proposed more. The lowest form of that sort was taken, which needn't be the lowest in the cell. Where hops were searched, it then settled, step by step, into any lower minimum that it reaches with its charge kept, either over less than 0.2 eV or, if that minimum is no hop away, by a way no higher than its lowest hop. The film wasn't annealed about it. At +1 it's the ion Cl⁻ at the chosen O's site, or within 2.5 Å of it. At −1, r²SCAN searched for a form that traps two further electrons on metals, of which one lies within 4.2 Å of that site or of the ion. Where there is none, or the level (+1/−1) lies over the conduction edge, it's a shallow donor as far as this search shows, and any such trap is at most metastable. Its starts had the ion at or beside its site, so that form and level are for an ion that has had no time to diffuse away. Parting into a neutral vacancy and a distant ion is often lower, and is estimated apart, where both were calculated. That adds the vacancy's formation energy to that of the added ion that is its cell's lowest in r²SCAN, with no interaction or barrier. Charge 0 wasn't searched, since all three traps of one electron that we tested gave it to the band in a larger cell. A hop moves the defect by over 1.5 Å, or changes which anions are bonded to each other. It keeps its charge all the way, and in r²SCAN has a barrier back of at least 0.15 eV. Ways on which the charge leaves for a band weren't aimed at, and don't count. A move of under 2.5 Å counts only if the ion both loses a metal and gains one. Changing places with an O was hardly searched. A hop may only cross the void that it's in, and leaving that can take several times as much, so the lowest doesn't show how mobile it is. Its hops were aimed at places between the film's atoms. Most leave its own site vacant, though an O may move in. Those by way of a second vacancy, which may be far lower, weren't searched. A hop's barrier is r²SCAN's highest saddle over the start, with no zero-point energy or correction for images. Where it has several, those within 0.1 eV of that one were tested too, and some lower ones, as where its prefactor is large. Its rate adds the waiting time over any of them that lengthens the wait by a quarter or more in some method. An untested one may still be the slowest. A rate is along that one way, and counts no time in any minimum but the start. A hop's end may fall further. A single hop may be undone, so these aren't the activation energies of diffusion. Climbing-image nudged elastic bands (NEBs) ran towards the likeliest neighbouring minima. A saddle was sought at each hump, and any that converged was relaxed down both sides, until saddles, or NEBs with no hump, joined the two ends, or a few rounds had run. The lowest hops found are given, with each sort of end in turn. Rates are from harmonic transition-state theory with quantum modes and no thermal expansion, times Skodje and Truhlar's tunnelling factor for a parabolic barrier. A prefactor is one saddle's rate divided by exp(−barrier/kT), so it includes the zero-point energy, which the barrier leaves out. Every method's rate has r²SCAN's prefactor, in which any other mode within 15 cm⁻¹ of zero counts as 15. The modes are the whole cell's, at the lower cutoff. Structures and charges are r²SCAN's. A way that was still unjoined after a few rounds of NEBs was dropped, unless those put it under every joined hop, in which case more were run. In, Ga and Zn count as bonded to O, F or N within 2.65, 2.35 and 2.5 Å, and to Cl within 0.35 more. Two anions are bonded within 2.1 Å, or 2.3 with Cl. A metal's count of O leaves out an added O₂. Its bond to O is broken or made if it passes that length by 0.15 Å on both sides.", "film's_making": "The film is modelled by 8 cubic, periodic and stoichiometric cells of 171 atoms, with no surface and no hydrogen of their own. A learned potential cooled each from a melt, at 10 K/ps from 1,900 to 700 K, at no pressure. r²SCAN relaxed the cells to zero pressure, though a cube keeps a shear stress of about 1 GPa, and aged them: it put a vacancy (neutral, and +2) or a proton at each O, or a hydride beside each metal atom, relaxed, undid that and relaxed again, and kept any form that was over 0.04 eV lower with no O–O or metal–metal bond. A wider search can still find lower ones. A sputtered or ALD film isn't made so, and its structure may differ.", "known_errors": "At 14 sites of seven such defects in two compositions, r²SCAN's search was repeated with about twice the starts and paths. Two, of F and Cl in an O's place, found lower starts and hadn't ended. Of the others' 14 lowest barriers, eight stayed within 0.05 eV, and six fell, by 3 to 23%, so a lower hop is often missed. Converged again in cells four times as large, in r²SCAN at the lower cutoff, 13 barriers moved by 0.06 eV (root mean square; 4% of their mean), and one of them by about 20%. Another, which moves 26 atoms, didn't converge there. At the same structures, 94 r²SCAN barriers, none of them O₂'s, differed in VASP by 0.05 eV (root mean square; 4% of their mean), and the oxide ion's by 9%. Against the RPA at the same structures, 131 barriers of F, Cl, N₂ and the oxide ion differed by 8% in r²SCAN, 4% in HSE06, 5% in DD-PBE0 and 14% in HISS (root mean squares, over their mean of 1.3 eV). These defects' prefactors weren't tested, and nor was the harmonic approximation.", "lab_check": "We know of no measured barrier or rate that is surely this defect's, so these values are unchecked.", "cell": {"atoms": "In36 Ga18 Zn18 O99", "side_Å": 13.07, "film's_density_g/cm³": 6.1}, "site": "cell 1, site 106 (In4), an O that was chosen at random, apart from its cell's others, though its defect then led to a lower form of the cell", "charges": [{"charge": "+1", "start": {"it_is": "a chloride ion", "its_anions": [{"atom": "Cl", "its_metals_(and_how_many_O_each_has)": "In at 2.57 Å (5 O), In at 2.57 Å (5 O), In at 2.72 Å (4 O)", "Bader_charge_e": -0.65}]}, "search": "18 relaxations at neighbouring places, 10 NEBs and 8 saddles, some of which may be the same", "hops": [{"hop": "Cl moves to another place", "its_move_Å": 3.86, "its_metals": {"kept": "In", "lost": "In2", "gained": "In"}, "from_its_site_at_the_start_and_the_end_Å": [0.7, 3.8], "an_O_ends_within_1_Å_of_where_it_was": false, "saddles_on_the_way": 1, "film's_change": {"furthest_move": "Cl by 3.86 Å", "move_over_0.5_Å": "1 Cl, 3 O and 1 Zn", "bonds_broken": "1 In–O and 3 Zn–O", "bonds_made": "2 In–O and 2 Zn–O"}, "saddle": {"its_unstable_mode_moves_most": "Cl", "its_anions": [{"atom": "Cl", "its_metals_(and_how_many_O_each_has)": "In at 2.42 Å (4 O), In at 2.50 Å (5 O), In at 2.96 Å (5 O)", "Bader_charge_e": -0.6}], "atoms_within_3.5_Å_of_the_moving_Cl_xyz": "Cl 0.00 0.00 0.00; In 2.24 -0.08 0.91; In -0.32 -2.25 1.05; O -1.66 0.14 -1.98; O -2.38 0.77 1.34; Zn -0.94 0.97 2.56; O 2.56 0.75 -1.16; In -2.44 1.55 -0.65; O 1.13 0.71 2.69; O 2.11 -2.11 0.55; O -1.77 -2.61 -0.49; Ga -2.62 -1.32 -1.53", "imaginary_wavenumber_cm⁻¹": 87}, "end": {"it_is": "a chloride ion", "its_anions": [{"atom": "Cl", "its_metals_(and_how_many_O_each_has)": "In at 2.50 Å (5 O), In at 2.58 Å (4 O)", "Bader_charge_e": -0.61}]}, "end_over_the_start_eV": {"r²SCAN": 1.42, "HSE06": 1.42, "DD-PBE0": 1.42, "HISS": 1.42, "HSE06, relaxed": 1.41}, "barrier_eV": {"r²SCAN": 2.31, "HSE06": 2.28, "DD-PBE0": 2.28, "HISS": 2.33, "HSE06, relaxed": 2.27}, "barrier's_range_across_methods": {"eV": 0.06, "percent_of_their_mean": 3}, "zero-point_change_eV": 0.03, "rates": {"100 °C": {"prefactor_THz": 1.0, "log10_of_the_rate_per_second": {"r²SCAN": -19.2, "HSE06": -18.8, "DD-PBE0": -18.8, "HISS": -19.5, "HSE06, relaxed": -18.7}, "range_in_decades": 0.8}, "250 °C": {"prefactor_THz": 1.2, "log10_of_the_rate_per_second": {"r²SCAN": -10.2, "HSE06": -9.9, "DD-PBE0": -9.9, "HISS": -10.4, "HSE06, relaxed": -9.8}, "range_in_decades": 0.6}, "400 °C": {"prefactor_THz": 1.2, "log10_of_the_rate_per_second": {"r²SCAN": -5.2, "HSE06": -5.0, "DD-PBE0": -5.0, "HISS": -5.4, "HSE06, relaxed": -4.9}, "range_in_decades": 0.4}}}], "barriers_of_the_other_hops_that_were_found,_in_r²SCAN_at_the_lower_cutoff_eV": [2.34, 2.34]}], "note_on_the_runs": "A run of rough relaxations has up to four, with the time of all and the steps of the longest.", "run_times": ["rough r²SCAN relaxations of a search, in our DFT code, 25 runs (171 atoms): 424 to 1,639 s each on 4 vCPUs (AMD EPYC, AMD EPYC 9755, Intel Xeon).", "rough r²SCAN bands, with their saddles and descents, in our DFT code, 54 runs (171 atoms): 211 to 5,598 s each on 4 vCPUs (AMD EPYC, AMD EPYC 9755, Intel Xeon).", "r²SCAN saddle search and single point, in our DFT code (171 atoms): 392 s on 8 vCPUs (Intel Xeon).", "single points in HSE06, DD-PBE0, HISS, with the search for lower states, in our DFT code, 2 runs (171 atoms): 40 to 46 s each on one H100.", "HSE06 saddle search and single point, in our DFT code (171 atoms): 33 s on one H100.", "r²SCAN relaxation and single point, in our DFT code (171 atoms): 391 s on 8 vCPUs (Intel Xeon).", "HSE06 relaxation and single point, in our DFT code (171 atoms): 24 s on one H100.", "the whole cell's rough r²SCAN force constants, by finite differences, in our DFT code, 2 runs (171 atoms): 191 to 206 s each on one H100."]}